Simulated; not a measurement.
{"material": "Cmcm CaAg(010) on P6₃/mmc CaIn₂P₂(10-12)", "family": "metals on semiconductors and insulators", "design": {"substrate": "CaIn2P2", "film": "CaAg", "fit": 1}, "method": "One abrupt interface between two stoichiometric slabs in vacuum, at 0 K, with the film strained to the substrate. Indices are on the axes of each space group's standard setting. Each crystal was relaxed beforehand in r²SCAN+rVV10 in VASP. The learned potential PET-MAD ranked its faces and endings, and with D3 chose the arrangement, and but for magnetic metals and some other magnets set the film's thinning and inner displacements and each slab's far face, which DFT holds as they are. r²SCAN+rVV10 in our DFT code (PAW, 480 eV, dipole correction) relaxed up to 6 Å on each side of the interface, and the same atoms of each slab alone, for up to three pairs of endings. The values are those of the pair with the highest work of separation less the cost of its two cuts, which is the potential's less what the bare slabs gain in DFT. Band edges are those of the unstrained bulk crystals in HSE06, plus any spin–orbit shift from r²SCAN in VASP, lined up by the atoms' potentials in each slab's middle, and followed to the interface along any field there.", "check_against_measurements": {"summary": "The barriers were compared with published measurements on 249 pairs, whatever face was measured and with a pair's two barriers related by its measured gap, and were 0.45 eV off for electrons and 0.53 for holes (root mean square), with the largest misses on wide gaps. Their differences between two substrates under one metal beat predicting none, though for electrons only narrowly without the gaps of over 5 eV, but those between two metals on one substrate didn't: they were 0.44 eV off against 0.38, though 70% of those measured at 0.2 eV or more had the right sign. The works were compared with those of 62 pairs, mostly from liquid drops on ceramics or glass and then raised by 28% (the median by which the solid metals' calculated surface energies exceed their liquids' measured surface tensions), and were 0.76 J/m² too high on average, most of all on nitrides, SiC and diamond, and their differences were worse than predicting none (1.04 against 0.54 J/m²). The dipole is unchecked. Where two metals' barriers were calculated to differ by 0.65 eV or more, the measured difference was typically a third of that, so a ranking of metals is the calculation's, and may not hold in real contacts. The 25 electron barriers that were calculated at 0.6 eV or less, with 1.5 eV or more for holes, were 0.5 eV too low on average. About a fifth of the library was added after this comparison: most of its magnets, ordered alloys and semimetals, every crystal of over 24 atoms, and those with Pr, Nd or a noble gas. Eleven electron barriers with those metals, seven of them Cr's, were then 0.77 eV off, or 0.43 without Cr on BN, which was 2.2 eV too low. Three more were stopped unfinished.", "properties": {"electron barrier": {"bar": "missed, with an error in a change of substrate of 0.63 eV, against a bar of 0.40 and 1.31 for predicting no change", "least_change_taken_as_resolved": "0.65 eV"}, "hole barrier": {"bar": "missed, with an error in a change of substrate of 0.80 eV, against a bar of 0.40 and 1.71 for predicting no change", "least_change_taken_as_resolved": "0.8 eV"}}, "failed": {"a barrier's change between two metals on one substrate": "an error of 0.44 eV, against a bar of 0.40 and 0.38 for predicting no change", "work of separation": "an error in a change of 1.04 J/m², against a bar of 0.45 and 0.54 for predicting no change"}}, "known_limit": "Against measurements of liquid metals on crystals with a gap, this method's works of separation did worse than predicting no change. They are those of ideal, clean faces, and can be many times the measured ones, above all on diamond, SiC and nitrides.", "warnings": ["Nothing tests how far the two crystals would react in time, or whether this interface could be grown. Other faces, endings or oxygen contents can give very different values."], "caution": "Some of these results are doubtful; see the notes after them.", "substrate": {"formula": "CaIn2P2", "space_group": "P6_3/mmc", "lattice_lengths_A": [4.036, 4.036, 17.422], "face": "(10-12)", "cells_in_the_ending": 1, "outer_planes_before_relaxing": "P, In at 0.7 Å, P at 1.3 Å, Ca₂In₂ at 1.7 Å (the cut goes through a plane of P₂, and leaves it partly filled, with P)", "on_the_relaxed_bare_face": "each element's outermost atom lies at a depth of 0.0 Å for P, 1.3 Å for In and 1.8 Å for Ca", "hse06_gap_eV": 1.14, "r2scan_rvv10_gap_without_spin_orbit_coupling_eV": 0.86, "spin_orbit_coupling_included": true, "bare_ionisation_energy_eV": 4.68, "bare_electron_affinity_eV": 3.54}, "film": {"formula": "CaAg", "space_group": "Cmcm", "lattice_lengths_A": [3.979, 11.276, 4.695], "face": "(010)", "cells_in_the_ending": 1, "outer_planes_before_relaxing": "Ca, Ag at 0.8 Å, Ag at 2.4 Å", "on_the_relaxed_bare_face": "each element's outermost atom lies at a depth of 0.0 Å for Ca and 0.7 Å for Ag", "note": "The lattice lengths are the unstrained crystal's, and the bare levels the strained film's.", "bare_work_function_eV": 2.71}, "fit": "4 cells of CaAg(010) on 1 of CaIn₂P₂(10-12), with [100] along [1-210], in 75.8 Å² and 118 atoms; the film is strained by +1.4% and −0.1% in the plane and −0.5% along its normal", "values": {"electron_barrier_eV": 1.11, "hole_barrier_eV": 0.03, "work_of_separation_J_per_m2": 1.78, "shortest_distance_across_A": 2.47, "interface_dipole_eV": -1.94}, "standard_errors": {"electron_barrier_eV": 0.2, "hole_barrier_eV": 0.2, "interface_dipole_eV": 0.2}, "definitions": {"electron_barrier_eV": "The substrate's conduction edge less the Fermi level.", "hole_barrier_eV": "The Fermi level less the substrate's valence edge.", "work_of_separation_J_per_m2": "The energy to part the interface into two relaxed slabs, with the film still strained.", "shortest_distance_across_A": "The shortest distance between an atom of the substrate and one of the film.", "interface_dipole_eV": "How far joining raises the film's levels against the substrate's, from where a common vacuum level puts them.", "standard_errors": "Rough allowances for tied endings, a field in a slab, charge in r²SCAN's bands or a semimetal's gap on the k-mesh. They aren't statistical, and leave out the method's own error."}, "search": ["the learned potential PET-MAD, with D3's dispersion, relaxed 32 placings of 2 pairs of endings, and has a work of separation of 1.81 J/m² for this one", "CaIn₂P₂ ends, before relaxing and in one cell of its face, in P, In at 0.7 Å, P at 1.3 Å, Ca₂In₂ at 1.7 Å (the cut goes through a plane of P₂, and leaves it partly filled, with P)", "CaAg ends, before relaxing and in one cell of its face, in Ca, Ag at 0.8 Å, Ag at 2.4 Å"], "other_endings": ["in the same DFT with CaIn₂P₂ ending in P, In at 0.4 Å, P at 1.1 Å, Ca₂In₂ at 1.5 Å (the cut goes through a plane of P₂, and leaves it partly filled, with P), which ranks 0.16 J/m² behind: electron barrier 1.00 eV, hole barrier 0.14 eV, dipole −1.79 eV and work of separation 1.55 J/m², with a bare ionisation energy of 4.65 eV for CaIn₂P₂ and Ca–P nearest across (its joined cell's furthest atom, of Ca, moved 0.61 Å; less sure, for a field in a slab and states deep in a bare slab's gap)"], "bonding": "shortest distance across 2.47 Å (Ag–P, the film's atom first); contacts within 1.17 times their covalent radii and 0.7 Å of both atoms' shortest: Ag–P 1.3 per nm² at 2.47 Å, Ag–In 2.6 per nm² at 2.75–2.93 Å, Ca–P 5.3 per nm² at 2.80–3.06 Å, Ca–Ca 1.3 per nm² at 3.35 Å, Ca–In 5.3 per nm² at 3.46–3.57 Å, Ag–Ca 1.3 per nm² at 3.65 Å", "structure": {"cell_A": [[4.036, 0.0, 0.0], [0.0, 18.772, 0.0], [0.0, 0.0, 51.84]], "symbols": "P In P In Ca Ca In P In P P In P In Ca Ca In P In P P In P In Ca Ca In P In P P In P In Ca Ca In P In P P In P In Ca Ca In P In P P In P In Ca Ca In P In P P In P In Ca Ca In P In P Ca Ag Ag Ca Ca Ag Ag Ca Ca Ag Ag Ca Ca Ag Ag Ca Ca Ag Ag Ca Ca Ag Ag Ca Ca Ag Ag Ca Ca Ag Ag Ca Ca Ag Ag Ca Ca Ag Ag Ca Ca Ag Ag Ca Ca Ag Ag Ca", "substrate_atoms": 70, "positions_from_the_learned_potential_A": [[0.0, 2.65, 6.67], [4.03, 7.25, 7.94], [2.01, 8.86, 8.08], [0.0, 4.47, 8.34], [4.03, 10.95, 8.56], [2.02, 1.63, 8.42], [0.08, 17.13, 8.59], [2.01, 12.93, 8.9], [4.03, 14.39, 9.5], [2.02, 4.11, 10.02], [0.0, 0.35, 10.27], [2.02, 8.63, 10.73], [4.03, 10.15, 11.36], [2.02, 6.03, 11.72], [2.01, 12.28, 11.74], [0.0, 2.88, 11.72], [2.02, 18.46, 11.78], [4.03, 14.37, 12.17], [2.02, 15.88, 12.82], [0.0, 5.41, 13.26], [2.02, 1.65, 13.51], [4.04, 9.95, 13.95], [2.02, 11.47, 14.59], [4.04, 7.37, 14.98], [4.04, 13.57, 15.01], [2.02, 4.18, 15.01], [0.0, 0.99, 15.03], [2.02, 15.66, 15.42], [0.0, 17.19, 16.06], [2.02, 6.71, 16.5], [4.04, 2.95, 16.75], [2.02, 11.25, 17.19], [0.0, 12.77, 17.83], [2.02, 8.67, 18.23], [2.02, 14.87, 18.25], [4.04, 5.48, 18.25], [2.02, 2.3, 18.27], [4.04, 16.96, 18.66], [2.02, 18.49, 19.31], [0.0, 8.01, 19.75], [2.02, 4.26, 20.0], [4.04, 12.55, 20.43], [2.02, 14.08, 21.08], [4.04, 9.97, 21.47], [4.04, 16.17, 21.49], [2.02, 6.78, 21.49], [0.0, 3.6, 21.52], [2.02, 18.26, 21.91], [0.0, 1.02, 22.55], [2.02, 9.31, 22.99], [4.04, 5.56, 23.24], [2.02, 13.85, 23.68], [0.0, 15.32, 24.4], [2.02, 11.32, 24.72], [2.02, 17.37, 24.81], [4.03, 8.13, 24.68], [2.02, 4.83, 24.7], [4.04, 0.73, 25.14], [2.02, 2.26, 25.71], [4.03, 10.73, 26.24], [2.02, 6.82, 26.36], [4.03, 15.01, 27.06], [2.02, 16.65, 27.66], [0.01, 12.41, 28.46], [0.0, 18.65, 28.0], [2.01, 9.33, 27.7], [4.03, 6.22, 27.88], [2.02, 2.12, 28.27], [0.01, 3.62, 29.09], [4.03, 8.35, 29.56], [2.03, 3.78, 45.17], [0.01, 1.43, 44.41], [0.01, 3.78, 42.8], [2.03, 1.43, 42.05], [0.01, 3.78, 39.64], [2.03, 1.43, 38.87], [2.03, 3.78, 37.23], [0.01, 1.43, 36.46], [2.02, 3.78, 34.13], [0.01, 1.38, 33.34], [0.01, 3.88, 31.82], [2.03, 1.57, 31.01], [2.03, 17.86, 45.17], [0.01, 15.51, 44.41], [0.01, 17.86, 42.8], [2.03, 15.51, 42.05], [0.01, 17.86, 39.64], [2.03, 15.51, 38.87], [2.03, 17.86, 37.23], [0.01, 15.51, 36.46], [2.02, 17.72, 33.92], [0.0, 15.44, 32.9], [0.0, 17.86, 31.48], [2.02, 15.34, 30.2], [2.03, 13.17, 45.17], [0.01, 10.82, 44.41], [0.01, 13.17, 42.8], [2.03, 10.82, 42.05], [0.01, 13.16, 39.64], [2.03, 10.82, 38.87], [2.03, 13.16, 37.23], [0.01, 10.82, 36.46], [2.03, 13.25, 33.89], [0.01, 10.91, 33.33], [0.01, 13.03, 31.37], [2.02, 10.57, 30.83], [2.03, 8.47, 45.17], [0.01, 6.13, 44.41], [0.01, 8.47, 42.8], [2.03, 6.12, 42.05], [0.01, 8.47, 39.64], [2.03, 6.13, 38.87], [2.03, 8.47, 37.23], [0.01, 6.13, 36.46], [2.02, 8.51, 34.23], [0.0, 6.12, 33.41], [4.03, 8.47, 32.03], [2.01, 6.41, 30.74]], "relaxed_positions_A": [[0.0, 2.65, 6.67], [4.03, 7.25, 7.94], [2.01, 8.86, 8.08], [0.0, 4.47, 8.34], [4.03, 10.95, 8.56], [2.02, 1.63, 8.42], [0.08, 17.13, 8.59], [2.01, 12.93, 8.9], [4.03, 14.39, 9.5], [2.02, 4.11, 10.02], [0.0, 0.35, 10.27], [2.02, 8.63, 10.73], [4.03, 10.15, 11.36], [2.02, 6.03, 11.72], [2.01, 12.28, 11.74], [0.0, 2.88, 11.72], [2.02, 18.46, 11.78], [4.03, 14.37, 12.17], [2.02, 15.88, 12.82], [0.0, 5.41, 13.26], [2.02, 1.65, 13.51], [4.04, 9.95, 13.95], [2.02, 11.47, 14.59], [4.04, 7.37, 14.98], [4.04, 13.57, 15.01], [2.02, 4.18, 15.01], [0.0, 0.99, 15.03], [2.02, 15.66, 15.42], [0.0, 17.19, 16.06], [2.02, 6.71, 16.5], [4.04, 2.95, 16.75], [2.02, 11.25, 17.19], [0.0, 12.77, 17.83], [2.02, 8.67, 18.23], [2.02, 14.87, 18.25], [4.04, 5.48, 18.25], [2.02, 2.3, 18.27], [4.04, 16.96, 18.66], [2.02, 18.49, 19.31], [0.0, 8.01, 19.75], [2.02, 4.26, 20.0], [4.04, 12.55, 20.43], [2.02, 14.08, 21.08], [4.04, 9.97, 21.47], [4.04, 16.17, 21.49], [2.02, 6.78, 21.49], [0.0, 3.6, 21.52], [2.02, 18.26, 21.91], [0.0, 1.02, 22.55], [2.02, 9.31, 22.99], [4.04, 5.56, 23.24], [2.02, 13.85, 23.68], [0.0, 15.32, 24.41], [2.02, 11.31, 24.73], [2.02, 17.38, 24.81], [4.04, 8.14, 24.67], [2.02, 4.83, 24.69], [4.04, 0.74, 25.16], [2.02, 2.27, 25.73], [4.04, 10.73, 26.26], [2.02, 6.81, 26.38], [4.04, 15.01, 27.06], [2.02, 16.66, 27.68], [0.0, 12.4, 28.49], [0.0, 18.69, 27.96], [2.02, 9.33, 27.7], [4.04, 6.27, 27.9], [2.02, 2.17, 28.32], [0.0, 3.66, 29.12], [4.04, 8.37, 29.57], [2.02, 3.77, 45.16], [0.0, 1.42, 44.4], [0.0, 3.77, 42.79], [2.02, 1.42, 42.04], [0.0, 3.77, 39.64], [2.02, 1.42, 38.86], [2.02, 3.77, 37.22], [0.0, 1.42, 36.45], [2.02, 3.76, 34.14], [0.0, 1.34, 33.34], [0.0, 3.83, 31.86], [2.02, 1.52, 31.04], [2.02, 17.85, 45.16], [0.0, 15.5, 44.4], [0.0, 17.84, 42.79], [2.02, 15.5, 42.04], [0.0, 17.84, 39.64], [2.02, 15.5, 38.86], [2.02, 17.84, 37.22], [0.0, 15.5, 36.45], [2.02, 17.66, 33.91], [0.0, 15.41, 32.86], [0.0, 17.84, 31.51], [2.02, 15.3, 30.18], [2.02, 13.15, 45.16], [0.0, 10.81, 44.4], [0.0, 13.15, 42.79], [2.02, 10.8, 42.04], [0.0, 13.15, 39.64], [2.02, 10.81, 38.86], [2.02, 13.15, 37.22], [0.0, 10.81, 36.45], [2.02, 13.25, 33.85], [0.0, 10.9, 33.31], [0.0, 13.0, 31.35], [2.02, 10.59, 30.81], [2.02, 8.46, 45.16], [0.0, 6.11, 44.4], [0.0, 8.46, 42.79], [2.02, 6.11, 42.04], [0.0, 8.46, 39.64], [2.02, 6.11, 38.86], [2.02, 8.46, 37.22], [0.0, 6.11, 36.45], [2.02, 8.52, 34.22], [0.0, 6.09, 33.38], [4.04, 8.45, 32.04], [2.02, 6.38, 30.71]], "largest_force_eV_per_A": 0.008}, "notes_on_the_results": {"warnings": ["Alone, the slab of CaIn₂P₂ has states deep in its gap, as a face that isn't fully reconstructed does. Its bare levels, the dipole and the work may therefore be far from a real surface's, and so may the line-up where the crystals hardly bond.", "The Fermi level has reached r²SCAN's own valence band, whose carriers hold it back, so the barriers are less sure. The edges are read just behind the relaxed atoms."]}, "run_times": ["structure search with the learned potential PET-MAD and D3 (118 atoms): 122 s on 16 vCPUs (Intel Xeon).", "r²SCAN+rVV10 potentials and edges of a bulk crystal in our DFT code (10 atoms): 14 s on 16 vCPUs (Intel Xeon).", "HSE06 band edges of a bulk crystal in our DFT code (10 atoms): 13 s on 16 vCPUs (Intel Xeon).", "r²SCAN+rVV10 relaxation of a slab in our DFT code, 4 runs (70 to 118 atoms): 242 to 934 s each on 16 vCPUs (Intel Xeon).", "r²SCAN+rVV10 single point of a slab in our DFT code, 4 runs (70 to 118 atoms): 192 to 633 s each on 16 vCPUs (AMD EPYC, Intel Xeon).", "r²SCAN+rVV10 relaxation of a slab in our DFT code (48 atoms): 332 s on 16 vCPUs (Intel Xeon).", "r²SCAN+rVV10 single point of a slab in our DFT code (48 atoms): 234 s on 16 vCPUs (Intel Xeon)."]}